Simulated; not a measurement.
{"property": "nucleation of a metal on a surface: a small cluster, flat against heaped", "metal": "Mn", "atoms": 2, "substrate": "Ti(0001)", "series": ["Mn clusters on Ti(0001), by the number of atoms", "Clusters of 2 atoms on Ti(0001), by the metal", "Clusters of 2 Mn atoms, by the substrate"], "slab": "The slab was cut from the bulk crystal, and its lowest 32 atoms are held. Its cell has 64 atoms.", "method": "Plane-wave PAW DFT, with a dipole correction, a 3×3 k-mesh and 0.15 eV of Gaussian smearing, from which the energies are extrapolated to none. PBEsol (cutoff 420 eV) chose the structures. r²SCAN+rVV10 (510 eV) and RPBE (420 eV) relaxed those again wherever they give a value, with no wider search. Each of these has its own lattice constant, with r²SCAN+rVV10's c/a. In the DFT code each final energy had a search for lower electronic states with collinear spins, which doesn't try every magnetic order. There is no spin–orbit, zero-point or thermal term, and no vibrations were calculated. The free atom is in each method's lowest state, which needn't be the real atom's.", "search": "The learned potentials PET-MAD-S v1.6.0 and PET-OMat-S v1.0.0 (with D3) relaxed 200 random, grown and altered starts, and any that split or came within 4.3 Å of its periodic image was dropped. PBEsol at 420 eV on a 2×2 k-mesh shifted off Γ began to relax 7 of their low structures, and went on with 5, of which 2 had the full settings. A potential also chose some of the relaxations' steps, but every structure here ends on DFT's own forces (at most 0.06 eV/Å, or 0.08 in the other relaxed methods). In r²SCAN+rVV10 the lone adatom is a lower one, at another site or spin than the one that is printed, from a separate search for its diffusion in the same cell. The clusters had no such search, so that is left out of the agreement on the binding's sign.", "definitions": "A cluster is heaped if an atom sits on top of others, or stands over 1.2 Å above one and clearly further from the slab, so an upright one counts. Any other is called flat, and can be tilted, puckered or even three-dimensional. Either may be a saddle. One under which a bond of the slab has parted counts apart, as reacted. Reactions, alloying and defects weren't searched for. But for their difference, the energies are of the lower of flat and heaped, and a positive binding is a gain.", "known_errors": "This method missed our own marks against measurements. In r²SCAN+rVV10, dimers' binding on metals had a median error of 47% (0.09 eV; always guessing the measured median gives 34%), too strong in 6 of 14, with the right sign in 10 of 11 changes over 0.1 eV. Lone atoms' binding, nearly all on metals, had a median error of 26% (0.53 eV; always guessing the measured median gives 15%), too strong in 21 of 26, with the right sign in 48 of 62 changes over 0.1 eV. Whether the flat cluster of six is the lower gave the observed wetting in 50 of 59 pairs, and wrongly said 'wets' in 9 and 'does not wet' in 0, while guessing that metals alone are wetted gets 50. No nitride, silica or passivated face was among these. A search of twice the effort from another seed, on 25 random pairs of this sort, ended over 0.1 eV lower for 8 of 129 structures and as much higher for 1 (by at most 1.2 eV, or 11% of that one's binding against free atoms). It found 6 forms that the first hadn't, and missed 3. With a denser mesh (and a metal one layer thicker) or a wider sheet, the binding per atom of 12 clusters of four against free atoms moved by at most 0.09 eV (2%). Heaped less flat moved by at most 0.11 eV (10% of its mean size), but for one case whose new search missed the lowest heap, by 2.0 eV.", "doubts": ["Some of these results are doubtful; see the notes after them."], "energies_eV": {"binding per atom, against lone adatoms": {"PBEsol": 0.11, "r²SCAN+rVV10": 0.07, "RPBE": 0.1}, "binding of the last atom, against a lone adatom": {"PBEsol": 0.22, "r²SCAN+rVV10": 0.13, "RPBE": 0.19}, "binding per atom, against free atoms": {"PBEsol": 3.8, "r²SCAN+rVV10": 3.15, "RPBE": 2.89}}, "agreement_on_the_sign": {"binding per atom, against lone adatoms": "all 2 methods agree"}, "changes_of_form": ["The methods' values for the flat cluster are of unlike magnetic states, whose atoms' moments sum to 4.0 μB in PBEsol, 8.6 μB in r²SCAN+rVV10 and 7.7 μB in RPBE."], "forms_not_found": {"heaped": "Of the heaped structures that PBEsol followed, 1 became flat."}, "structures_in_PBEsol": {"surface_cell_ang": [[11.6, 0.0], [5.8, 10.05]], "flat": {"shape": "a line", "raised_atoms": 0, "distances_between_neighbours_ang": [2.46], "each_atom's_nearest_in_the_slab_ang": ["Ti 2.40, Ti 2.63, Ti 2.74", "Ti 2.21, Ti 2.21, Ti 2.40"], "heights_over_the_clean_slab's_highest_atom_but_H_ang": [1.83, 1.52], "largest_move_of_a_slab_atom_but_H_ang": 0.24, "atoms'_Hirshfeld_moments_muB": [3.5, 0.5], "moment_of_the_cell_muB": 13.4, "work_function_eV": 4.27, "binding_within_the_cluster_lifted_off_and_frozen_eV": 1.03, "binding_of_that_frozen_cluster_to_the_slab_eV": 6.56, "distance_to_its_periodic_image_ang": 9.6, "atoms_from_its_middle_ang": ["Mn 0.00 1.22 0.15", "Mn 0.00 -1.22 -0.15"], "nearest_slab_atoms_ang": ["Ti -1.13 -0.20 -1.75", "Ti 0.34 -2.63 -1.82", "Ti 1.65 -0.16 -1.54", "Ti 0.35 2.38 -1.92", "Ti -2.42 -2.62 -1.53", "Ti -2.47 2.38 -1.52"]}}, "lone_adatom": {"binding_against_the_free_atom_eV": {"PBEsol": 3.69, "r²SCAN+rVV10": 3.08, "RPBE": 2.79}, "in_PBEsol": {"each_atom's_nearest_in_the_slab_ang": ["Ti 2.21, Ti 2.21, Ti 2.24"], "heights_over_the_clean_slab's_highest_atom_but_H_ang": [1.41], "largest_move_of_a_slab_atom_but_H_ang": 0.18, "atoms'_Hirshfeld_moments_muB": [-0.1], "moment_of_the_cell_muB": 12.9, "work_function_eV": 4.37}}, "free_atom's_unpaired_electrons": {"PBEsol": 5.0, "r²SCAN+rVV10": 5.0, "RPBE": 5.0}, "clean_slab_in_PBEsol": {"work_function_eV": 4.47}, "notes_on_the_results": {"doubts": ["Under the lone adatom, the slab's own moment changed by -4 μB in PBEsol.", "Under the flat cluster, the slab's own moment changed by -8 μB in PBEsol.", "The program questioned the state or energy of the lone adatom in PBEsol (unconfirmed_state), the flat cluster in PBEsol (unconfirmed_state) and the clean slab in PBEsol (unconfirmed_state).", "The clean slab is magnetic in PBEsol, r²SCAN+rVV10 and RPBE, which may be an artefact, and the energies there include whatever of that magnetism the metal quenches."]}, "run_times": ["search for a cluster's structures on the learned potential PET-MAD-S v1.6.0, 2 runs (65 to 66 atoms): 88 to 250 s each on 8 vCPUs (AMD EPYC, Intel Xeon).", "search for a cluster's structures on the learned potential PET-OMat-S v1.0.0, 2 runs (65 to 66 atoms): 217 to 242 s each on 8 vCPUs (AMD EPYC, Intel Xeon).", "PBEsol points of a first look at a cluster (first steps chosen on PET-MAD-S v1.6.0, corrected to them), in the DFT code, 4 runs (65 to 66 atoms): 727 to 988 s each on 8 vCPUs (AMD EPYC, AMD EPYC 9755, Intel Xeon).", "PBEsol points of a first look at a cluster (first steps chosen on PET-OMat-S v1.0.0, corrected to them), in the DFT code, 7 runs (65 to 66 atoms): 421 to 999 s each on 8 vCPUs (AMD EPYC, AMD EPYC 9755, Intel Xeon).", "PBEsol points that relax a cluster (first steps chosen on PET-MAD-S v1.6.0, corrected to them), in the DFT code, 3 runs (66 atoms): 641 to 1,623 s each on 8 vCPUs (AMD EPYC 9755, Intel Xeon).", "PBEsol points that relax a cluster (first steps chosen on PET-OMat-S v1.0.0, corrected to them), in the DFT code (66 atoms): 902 s on 8 vCPUs (AMD EPYC 9755).", "PBEsol points that relax a cluster, with the search for lower states (first steps chosen on PET-MAD-S v1.6.0, corrected to them), in the DFT code, 3 runs (65 to 66 atoms): 1,447 to 2,454 s each on 16 vCPUs (AMD EPYC, Intel Xeon, Intel Xeon 6975P-C).", "r²SCAN+rVV10 points that relax a cluster, with the search for lower states (first steps chosen on PET-MAD-S v1.6.0, corrected to them), in the DFT code, 2 runs (65 to 66 atoms): 2,019 to 2,317 s each on 16 vCPUs (AMD EPYC, AMD EPYC 9755).", "RPBE points that relax a cluster, with the search for lower states (first steps chosen on PET-MAD-S v1.6.0, corrected to them), in the DFT code, 2 runs (65 to 66 atoms): 1,093 to 1,759 s each on 16 vCPUs (Intel Xeon).", "PBEsol single points of a cluster lifted off its slab, with the search for lower states, in the DFT code (2 atoms): 19 s on 8 vCPUs (AMD EPYC 9755).", "r²SCAN+rVV10 relaxation of a bulk metal in the DFT code (2 atoms): 12 s on 8 vCPUs (AMD EPYC).", "r²SCAN+rVV10 relaxation of a clean slab (64 atoms): 1,666 s on 16 vCPUs (AMD EPYC).", "PBEsol relaxation of a bulk metal in the DFT code (2 atoms): 9 s on 8 vCPUs (AMD EPYC).", "PBEsol relaxation of a clean slab, 2 runs (64 atoms): 190 to 1,103 s each on 16 vCPUs (AMD EPYC).", "test of whether clusters break a slab's bonds, on the learned potential PET-MAD-S v1.6.0 (68 atoms): 119 s on 4 vCPUs (AMD EPYC).", "test of whether clusters break a slab's bonds, on the learned potential PET-OMat-S v1.0.0 (68 atoms): 74 s on 4 vCPUs (AMD EPYC).", "PBEsol points that relax a cluster, with the search for lower states (first steps chosen on PET-OMat-S v1.0.0, corrected to them), in the DFT code (65 atoms): 3,334 s on 16 vCPUs (Intel Xeon).", "RPBE relaxation of a bulk metal in the DFT code (2 atoms): 9 s on 8 vCPUs (AMD EPYC).", "RPBE relaxation of a clean slab, 2 runs (64 atoms): 91 to 288 s each on 16 vCPUs (AMD EPYC).", "PBEsol single point of a clean slab, with the search for lower states, in the DFT code (64 atoms): 1,028 s on 16 vCPUs (AMD EPYC).", "PBEsol states of a free atom in the DFT code (1 atoms): 10 s on 8 vCPUs (AMD EPYC).", "r²SCAN+rVV10 single point of a clean slab, with the search for lower states, in the DFT code (64 atoms): 431 s on 16 vCPUs (AMD EPYC).", "r²SCAN+rVV10 states of a free atom in the DFT code (1 atoms): 39 s on 8 vCPUs (AMD EPYC).", "RPBE single point of a clean slab, with the search for lower states, in the DFT code (64 atoms): 314 s on 16 vCPUs (AMD EPYC).", "RPBE states of a free atom in the DFT code (1 atoms): 13 s on 8 vCPUs (AMD EPYC)."]}